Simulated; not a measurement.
{"series": "Adsorption of Cl2 on bare oxides", "what_changes": "the oxide", "about": "These values are gathered from the members' own records, and the series may have further members that aren't given here. A pair of members is compared in the methods that have both. The methods disagree on it if two put it in opposite orders, each by more than any stated margin, and it's otherwise too close to tell if one is within that margin. Signs are counted likewise. A percentage is null where the mean size is within the margin. Agreement between methods doesn't show that they're right.", "quantities": [{"quantity": "adsorption energy, in eV", "methods_and_checks": ["Plane-wave PAW DFT, with one adsorbate in a periodic slab's cell. A learned potential proposed the poses, r²SCAN+rVV10 relaxed the best, and the other functionals took its lowest structure, which they relaxed again on metals and left as it was elsewhere, so another form may be lower in them. Each value is for the lowest structure found in which the adsorbate stays whole, counted from the clean slab and the free adsorbate, and is negative for binding. A member that reacted in every start, or in effect in its lowest structure, is missing. Reactions weren't searched for and no barrier was calculated, so a member with no remark on a lower product may be only metastable too. Members can also differ in their cell, as each one's coverage shows, and unlike surfaces in their slab's thickness and in how fully they're ended."], "members": [{"member": "bare MgO(100)", "note": "0.7 per nm²; Cl partly bonded to the surface's O at 2.23 Å; its class is unchecked against measurements", "r²SCAN+rVV10": -0.75, "rev-vdW-DF2": -0.69, "RPBE-D3": -0.67, "HSE06-D3": -0.67, "ωB97M-V": -0.32}, {"member": "bare α-Al₂O₃(0001)", "note": "0.7 per nm²; Cl bonded to the surface's Al at 2.36 Å; the search also met a lower product of a reaction, at -0.97 eV in r²SCAN+rVV10; its class is unchecked against measurements", "r²SCAN+rVV10": -0.67, "rev-vdW-DF2": -0.64, "RPBE-D3": -0.59, "HSE06-D3": -0.56, "ωB97M-V": -0.37}, {"member": "bare α-quartz SiO₂(0001), closed by siloxane bridges", "note": "0.7 per nm²; no bond to the surface; its class is unchecked against measurements", "r²SCAN+rVV10": -0.2, "rev-vdW-DF2": -0.17, "RPBE-D3": -0.19, "HSE06-D3": -0.24, "ωB97M-V": -0.21}, {"member": "bare anatase TiO₂(101)", "note": "0.9 per nm²; Cl bonded to the surface's Ti at 2.84 Å; its class is unchecked against measurements", "r²SCAN+rVV10": -0.45, "rev-vdW-DF2": -0.36, "RPBE-D3": -0.31, "HSE06-D3": -0.46, "ωB97M-V": -0.43}, {"member": "bare wurtzite ZnO(10-10)", "note": "0.7 per nm²; Cl bonded to the surface's Zn at 2.51 Å; the search also met a lower product of a reaction, at -1.52 eV in r²SCAN+rVV10; that product may have a partly filled band, so its energy may depend more than usual on the coverage; its class is unchecked against measurements", "r²SCAN+rVV10": -0.86, "rev-vdW-DF2": -0.78, "RPBE-D3": -0.7, "HSE06-D3": -0.71, "ωB97M-V": -0.53}, {"member": "bare β-Ga₂O₃(010)", "note": "0.7 per nm²; Cl bonded to the surface's Ga at 2.46 Å; counted from a metastable form of the clean slab; the search also met a lower product of a reaction, at -1.99 eV in r²SCAN+rVV10; its class is unchecked against measurements", "r²SCAN+rVV10": -0.88, "rev-vdW-DF2": -0.77, "RPBE-D3": -0.63, "HSE06-D3": -0.72, "ωB97M-V": -0.56}, {"member": "bare monoclinic ZrO₂(-111)", "note": "0.8 per nm²; Cl bonded to the surface's Zr at 2.68 Å; the search also met a lower product of a reaction, at -1.52 eV in r²SCAN+rVV10; its class is unchecked against measurements", "r²SCAN+rVV10": -0.74, "rev-vdW-DF2": -0.66, "RPBE-D3": -0.54, "HSE06-D3": -0.68, "ωB97M-V": -0.48}, {"member": "bare bixbyite In₂O₃(111)", "note": "0.6 per nm²; Cl bonded to the surface's In at 2.72 Å; the search also met a lower product of a reaction, at -2.07 eV in r²SCAN+rVV10; its class is unchecked against measurements", "r²SCAN+rVV10": -0.67, "rev-vdW-DF2": -0.55, "RPBE-D3": -0.48, "HSE06-D3": -0.54, "ωB97M-V": -0.47}, {"member": "bare rutile SnO₂(110)", "note": "0.8 per nm²; Cl bonded to the surface's Sn at 2.73 Å; the search also met a lower product of a reaction, at -1.44 eV in r²SCAN+rVV10; its class is unchecked against measurements", "r²SCAN+rVV10": -0.87, "rev-vdW-DF2": -0.76, "RPBE-D3": -0.62, "HSE06-D3": -0.72, "ωB97M-V": -0.63}, {"member": "bare hexagonal La₂O₃(0001)", "note": "0.8 per nm²; Cl bonded to the surface's La at 2.91 Å, with 1 Cl–Cl bond much stretched; its class is unchecked against measurements; its own record has a doubt", "r²SCAN+rVV10": -1.23, "rev-vdW-DF2": -1.04, "RPBE-D3": -0.74, "HSE06-D3": -1.18, "ωB97M-V": -0.78}, {"member": "bare monoclinic HfO₂(-111)", "note": "0.8 per nm²; Cl bonded to the surface's Hf at 2.65 Å; the search also met a lower product of a reaction, at -1.54 eV in r²SCAN+rVV10; its class is unchecked against measurements", "r²SCAN+rVV10": -0.76, "rev-vdW-DF2": -0.66, "RPBE-D3": -0.53, "HSE06-D3": -0.66, "ωB97M-V": -0.51}], "agreement": {"margin": 0.05, "all methods": {"on_each_member's_sign": {"agree": 11, "disagree": 0}, "on_each_pair's_order": {"agree": 27, "disagree": 8, "too_close_to_tell": 20}}, "rev-vdW-DF2 against r²SCAN+rVV10": {"on_each_member's_sign": {"agree": 11, "disagree": 0}, "on_each_pair's_order": {"agree": 45, "disagree": 0, "too_close_to_tell": 10}, "mean_difference": 0.0909, "mean_absolute_difference_as_percent_of_the_mean_size": 12.4, "mean_absolute_difference_in_changes_between_members_as_percent_of_their_mean_size": 17.7}, "RPBE-D3 against r²SCAN+rVV10": {"on_each_member's_sign": {"agree": 11, "disagree": 0}, "on_each_pair's_order": {"agree": 39, "disagree": 1, "too_close_to_tell": 15}, "mean_difference": 0.189, "mean_absolute_difference_as_percent_of_the_mean_size": 25.7, "mean_absolute_difference_in_changes_between_members_as_percent_of_their_mean_size": 48.4}, "HSE06-D3 against r²SCAN+rVV10": {"on_each_member's_sign": {"agree": 11, "disagree": 0}, "on_each_pair's_order": {"agree": 41, "disagree": 0, "too_close_to_tell": 14}, "mean_difference": 0.0855, "mean_absolute_difference_as_percent_of_the_mean_size": 12.9, "mean_absolute_difference_in_changes_between_members_as_percent_of_their_mean_size": 26.8}, "ωB97M-V against r²SCAN+rVV10": {"on_each_member's_sign": {"agree": 11, "disagree": 0}, "on_each_pair's_order": {"agree": 37, "disagree": 3, "too_close_to_tell": 15}, "mean_difference": 0.254, "mean_absolute_difference_as_percent_of_the_mean_size": 34.8, "mean_absolute_difference_in_changes_between_members_as_percent_of_their_mean_size": 57.7}}}]}